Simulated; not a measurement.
{"formula": "Ce2CmO6", "space_group": "P-3m1", "property": "magnetic ordering temperature, exchange couplings and magnons", "method": {"name": "r²SCAN linear response, with a classical Monte Carlo", "program": "The DFT code and UppASD 6.0.2", "known_error": "Our tests had too few crystals with such spins to give its error, but a weak ferromagnet's temperature can be over ten times too high."}, "notes": ["These values belong to the calculated collinear order, which may well not be the real one, and another order would have others.", "The spins are turned slightly, with all the electrons free to relax, and the energy is mapped on E = −Σ J e·e over pairs of unit vectors, so a positive J favours parallel spins.", "The response is on a k-mesh of 882 points, with 102 empty bands and a smearing of 0.1 eV.", "The Curie–Weiss temperature is much rougher than an ordering temperature, and can have the wrong sign where couplings compete.", "An element's sites are numbered as they come in the structure.", "The remaining notes are on the crystal's structure and ground state.", "Nearly all the compounds of Cm from which the hull is built are copies of like elements' compounds, so a missing competing phase is likelier than usual.", "r²SCAN leaves the 4f electron of trivalent Ce at the Fermi level, which can make an insulator a metal. A partly filled 4f shell has several states in r²SCAN, and a calculation can end in one that is up to 0.1 eV per atom above the lowest.", "Without a U, r²SCAN can turn an insulating oxide or halide with moments into a metal.", "r²SCAN can choose the wrong magnetic order in a metal."], "caution": "Some of these results are doubtful; see the notes after them.", "structure": {"cell": {"a": 3.835, "c": 9.417}, "sites": [["Ce", "2d", "1/3", "2/3", 0.3329], ["Cm", "1a", 0, 0, 0], ["O", "2c", 0, 0, 0.2493], ["O", "2d", "1/3", "2/3", 0.0812], ["O", "2d", "1/3", "2/3", 0.5834]], "relaxed_in": "r²SCAN", "starting_structure": "a guess, made by putting other elements into another crystal's structure, with its cell estimated from like compounds, by learned potentials and a fit to DFT's volumes"}, "values": {"curie_temperature_K": null}, "ground_state": {"method": "r²SCAN", "program": "dft", "energy_above_hull_meV_per_atom": 6, "magnetic_order": "ferromagnetic", "kind_of_order_is_decided_in_this_method": false}, "notes_on_the_results": {"notes": ["Because of the f moments of Cm, none of the figures below is given as a value.", "An oxide or a halide without a gap is often a false metal, whose couplings can be far from the real crystal's.", "In this calculation it is a metal. Its spins are Cm 6.00 μB, with what they induce around them. The moment on O2 (0.14 μB) counts as induced, and not as a spin. Spin–orbit coupling is left out, and the functional describes the f moments of Cm badly, so what follows may be far from the truth.", "The chief couplings in meV, each with the first atom's number of such neighbours: Cm–Cm +11.4 (6 at 3.84 Å), −0.10 (6 at 6.64 Å), −0.19 (6 at 7.67 Å), +0.02 (2 at 9.42 Å).", "All of one atom's couplings add up to: Cm +66.7 meV. The model fades them out between 7 and 14 Å, and each sum is of the faded ones, though the chief couplings are given whole.", "In the model this order is stable against every small turn, so no spiral, canting or other order lies lower.", "In a classical Monte Carlo (UppASD) it orders at 120 K, against 258 K in mean field. In one direction its order has next to no stiffness, since its layers or chains are hardly coupled or since couplings cancel, and a lone layer or chain of such spins never quite orders. So the Monte Carlo's figure is only an estimate: the temperature at which the order spreads across the finite sample that was simulated, or across one of its layers. Whether and where the real crystal orders would depend on its anisotropy and on quantum fluctuations, which are left out. The Curie–Weiss temperature is +258 K.", "Magnons, by UppASD's linear spin-wave theory without anisotropy: their band is 34 meV wide, and the stiffness D of ħω = Dq² is 17 meV Å², the geometric mean of three principal values that run from 0.93 to 74. That is an exchange stiffness A of 0.35 pJ/m. The higher magnons would be broadened by the electrons' spin flips.", "The remaining notes are on the crystal's structure and ground state.", "The magnetic order is undecided, since the lowest states are too close to rank with confidence."]}, "run_times": {"this_property": ["r²SCAN single point (9 atoms, 144 k-points, spin-polarised, light settings): 30 s on 4 vCPUs (Intel Xeon).", "r²SCAN single point with exchange couplings (9 atoms, 882 k-points, spin-polarised): 7.8 min on 16 vCPUs (Intel Xeon).", "UppASD, classical Heisenberg Monte Carlo temperature scan with the model's ground state and spin waves (1 spin and 58 couplings per cell, supercells of some thousands of spins): 28 s on 16 vCPUs (AMD EPYC).", "Together these used 2.2 vCPU-hours."]}}